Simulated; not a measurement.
{"material": "A monolayer of Pb₂SSe (Pb and S above, Pb and Se below), of SnS's type, with 180° walls", "series": ["180° walls in monolayers of SnS's type, with X and S above, X and Se below: the element X changes", "180° walls in monolayers of SnS's type, with Pb and X above, Pb and Se below: the element X changes", "180° walls in monolayers of SnS's type, with Pb and S above, Pb and X below: the element X changes"], "method": "Plane-wave PAW DFT in VASP, with static nuclei and no spin or spin–orbit coupling, for a free-standing layer. The layer's type of structure is assumed, and it may never have been made in that form. Stripes of the two polarities, with two uncharged walls along the first lattice vector, are relaxed in r²SCAN+rVV10, each on its own uniform layer's lattice, at 400 eV and 8×1 k-points in the wider cell. The starts aren't shaken, so a wall may be at a minimum or at the top of its barrier to motion, and no reconstruction was searched for. The FFT grids are set by hand, so that compared runs share them, and VASP warns wherever one is under its accurate size.", "definitions": "The layer has two puckered planes, in a rectangular cell of 4 atoms. Its polar shift is the metals' along x (armchair), against the chalcogens that they face across the layer. A wall's energy is half the stripes' over the uniform layer's in the same cell, per length, and is negative if stripes are preferred. It's a lone wall's only where the stripes reach nearly the whole uniform shift. Its width is twice the uniform shift over the steepest gradient between rows, and so can't be much under their spacing. This layer's rows alternate even with no walls, so for the width and the share each row's shift is scaled by its own uniform one. The share is then a mean over neighbouring rows.", "known_errors": ["These walls weren't checked against measurements. Their energy follows the depth of the polar well, which differs widely between the methods."], "doubts": ["Some of these results are doubtful; see the notes after them."], "walls that start on a row with an upper metal, in a period of 6 cells": {"the_stripes_vanish_in": ["r²SCAN+rVV10"]}, "walls that start on a row with an upper metal, in a period of 10 cells": {"energy_of_a_wall_meV_per_A": {"r²SCAN+rVV10": 2.89}, "share_of_the_uniform_shift_that_the_stripes_reach": {"r²SCAN+rVV10": 0.79}, "r²SCAN+rVV10": {"distance_between_walls_A": 21.4, "polar_shift_of_each_row_A": [0.0, 0.019, 0.098, 0.046, 0.15, 0.055, 0.15, 0.046, 0.098, 0.019, 0.0, -0.019, -0.098, -0.046, -0.15, -0.055, -0.15, -0.046, -0.098, -0.019], "polar_shifts_of_the_first_two_rows_with_no_walls_A": [0.178, 0.075]}}, "walls that start between two rows, in a period of 6 cells": {"the_stripes_vanish_in": ["r²SCAN+rVV10"]}, "walls that start between two rows, in a period of 10 cells": {"energy_of_a_wall_meV_per_A": {"r²SCAN+rVV10": 2.89}, "share_of_the_uniform_shift_that_the_stripes_reach": {"r²SCAN+rVV10": 0.79}, "r²SCAN+rVV10": {"distance_between_walls_A": 21.4, "polar_shift_of_each_row_A": [-0.036, 0.006, 0.071, 0.041, 0.139, 0.055, 0.154, 0.052, 0.124, 0.033, 0.036, -0.006, -0.071, -0.041, -0.139, -0.055, -0.154, -0.052, -0.124, -0.033], "polar_shifts_of_the_first_two_rows_with_no_walls_A": [0.178, 0.075]}}, "walls that start on a row with a lower metal, in a period of 6 cells": {"the_stripes_vanish_in": ["r²SCAN+rVV10"]}, "walls that start on a row with a lower metal, in a period of 10 cells": {"energy_of_a_wall_meV_per_A": {"r²SCAN+rVV10": 2.89}, "share_of_the_uniform_shift_that_the_stripes_reach": {"r²SCAN+rVV10": 0.79}, "r²SCAN+rVV10": {"distance_between_walls_A": 21.4, "polar_shift_of_each_row_A": [-0.055, 0.0, 0.055, 0.038, 0.133, 0.054, 0.155, 0.054, 0.133, 0.038, 0.055, 0.0, -0.055, -0.038, -0.133, -0.054, -0.155, -0.054, -0.133, -0.038], "polar_shifts_of_the_first_two_rows_with_no_walls_A": [0.178, 0.075]}}, "lower_wall_in_the_wider_stripes": {"r²SCAN+rVV10": "too close to tell"}, "r²SCAN+rVV10_structure_of_the_wider_stripes_with_walls_between_two_rows": {"cell_A": [[4.3158, 0.0, 0.0], [0.0, 42.8093, 0.0], [0.0, 0.0, 17.0]], "fractional_positions": {"Pb": "0.0357 0.0001 0.5830; 0.5459 0.0500 0.4163; 0.0627 0.0999 0.5831; 0.5525 0.1500 0.4165; 0.0798 0.1999 0.5837; 0.5552 0.2500 0.4167; 0.0836 0.3000 0.5839; 0.5546 0.3500 0.4167; 0.0759 0.4001 0.5835; 0.5508 0.4500 0.4164; 0.0542 0.5001 0.5830; 0.5440 0.5500 0.4163; 0.0271 0.5999 0.5831; 0.5374 0.6500 0.4165; 0.0101 0.6999 0.5837; 0.5347 0.7500 0.4167; 0.0063 0.8000 0.5839; 0.5353 0.8500 0.4167; 0.0140 0.9001 0.5835; 0.5391 0.9500 0.4164", "S": "0.5445 0.0500 0.5736; 0.5430 0.1498 0.5738; 0.5425 0.2499 0.5741; 0.5426 0.3501 0.5740; 0.5432 0.4502 0.5737; 0.5454 0.5500 0.5736; 0.5469 0.6498 0.5738; 0.5474 0.7499 0.5741; 0.5473 0.8501 0.5740; 0.5467 0.9502 0.5737", "Se": "0.0441 0.0000 0.4199; 0.0463 0.1000 0.4200; 0.0476 0.2000 0.4206; 0.0479 0.3000 0.4209; 0.0473 0.4000 0.4205; 0.0458 0.5000 0.4199; 0.0436 0.6000 0.4200; 0.0423 0.7000 0.4206; 0.0420 0.8000 0.4209; 0.0426 0.9000 0.4205"}}, "notes_on_the_results": {"doubts": ["In r²SCAN+rVV10 even the wider stripes stay under 90% of the uniform shift, so the walls overlap. Their energy then isn't a lone wall's, and no width is given.", "No result for PBEsol: The layer has no polar well, and so no wall.", "No result for LDA: The layer has no polar well, and so no wall."]}, "run_times": ["r²SCAN+rVV10 relaxation in VASP, 3 runs (4 atoms): 219 to 871 s each on 8 vCPUs (AMD EPYC, Intel Xeon).", "r²SCAN+rVV10 relaxation in VASP (4 atoms): 1,049 s on 16 vCPUs (AMD EPYC).", "r²SCAN+rVV10 relaxation in VASP, 15 runs (24 to 40 atoms): 463 to 3,969 s each on 32 vCPUs (AMD EPYC, Intel Xeon).", "PBEsol relaxation in VASP, 2 runs (4 atoms): 57 to 841 s each on 8 vCPUs (AMD EPYC).", "LDA relaxation in VASP, 2 runs (4 atoms): 60 to 415 s each on 8 vCPUs (AMD EPYC)."]}